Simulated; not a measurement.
{"reaction": "ScCl3 + SiCl3 → ScCl2 + SiCl4", "what": "Abstraction in the gas: SiCl3 takes Cl from Sc.", "about": "One reaction of two uncharged molecules in the gas. The first is a precursor for atomic layer or chemical vapour deposition, a fragment of one or the product of its earlier exchanges, and the other a co-reactant, etchant, by-product or radical that it may meet. Such reactions run where doses overlap, and are only analogues of those on a surface. The reaction was listed by rule, so the same pair may react faster in another way, and its molecules may never have been made. Each is taken as a monomer, though some, such as BH3 and many of Al's, dimerise. Formulas show which atoms are joined, and no multiple bonds.", "method": {"program": "PySCF 2.15.1, in Gaussian basis sets with density fitting. Elements beyond Kr have scalar-relativistic core potentials, and lighter ones no relativity.", "search": "The learned potential OrbMol-v2 searched each molecule's shapes, conformers and spins. It sought the path from random guesses with the bonds half made, and by drawing the free molecules together, and followed each saddle down on both sides. Isomers of one complex are taken to interconvert freely.", "structures": "The lowest few forms of each molecule and the lowest path's saddles were relaxed in ωB97X-D3(BJ), in def2-TZVP with def2-SVP on C and H. So were that path's intermediates, and the reactants' complex and the deepest one where the potential binds them by over 34 kJ/mol, in one whole spin. That functional also gave the harmonic vibrations (by finite differences), the dipoles, the Mayer bond orders and the Hirshfeld charges, whose free atoms are spherical, spin-restricted Hartree–Fock ones.", "energies": "Single points on those structures in def2-TZVPD, with no counterpoise correction. ωB97M-V is the main method, and each molecule has the spin that is lowest in it. Open shells are unrestricted, and so is a singlet saddle, pair's complex or molecule with a partly filled d shell, where ωB97X-D3(BJ) finds that lower. Those states were tested for stability only in that functional, from which the others start. The d⁰ molecules of Cr, Ru and Os were tested too, unless a doubt says otherwise, but are taken as open shells only where all four functionals prefer that by 8 kJ/mol or more, since exact exchange favours it. Other singlet molecules are restricted and untested. r²SCAN has no exact exchange, and usually puts barriers too low. Spin–orbit coupling is left out, but for the levels of free O, OH and halogen atoms, which are from separate first-order PBE0 runs in our DFT code.", "CCSD(T)": "On restricted Hartree–Fock orbitals with a frozen core, in def2-TZVPP, plus MP2's change on going to def2-QZVPP. It isn't extrapolated to a complete basis. Transition metals' outer s and p shells, and the d shells of Ga to Br and In to I, are correlated in these valence bases with no counterpoise correction, which overbinds their saddles and complexes (by up to 26 kJ/mol, or 39%, in a few tests in MP2).", "thermal_terms": "Ideal gases at 1 bar, of rigid rotors with unscaled harmonic vibrations, each in one conformer. The entropy of modes under about 100 cm⁻¹ is damped by Grimme's formula. All the methods share these terms."}, "known_errors": ["Against measurements on small molecules, ωB97M-V missed three of our five marks. Its reaction enthalpies are off by 7 kJ/mol on average (8%) in 27 cases with no transition metal, which passed, and by 20 (24%) in 14 with one, which missed. Its 16 rates of abstraction are off threefold on average, which passed. Its 12 other rates are off twentyfold, and their changes between like cases by 106%, which missed. The worst are its only two of transition metals: Ti(NMe2)4 with NH3 is ten million times too slow, for no known reason, and Fe(CO)4 with H2, which changes spin, 20,000 times too fast. Its 20 activation energies are off by 7 kJ/mol (42%), which missed. In that order CCSD(T), which lacks that Ti case, is off by 6%, 16%, elevenfold, eightfold and 21%. Four more cases have no calculated rate. Nearly all the rates are of silanes and germanes, and none is of Mo, W, Ru, Rh or Ir, nor of an exchange between centres, a silylation, an addition to an oxo or a transfer of O.", "In 47 random cases with a rate, most of them small, a separate search from other random starts gave one over ten times higher in 1 (2%), by 300,000 times, and over ten times lower in 2.", "DFT refines only the potential's lowest saddle for a stage, unless that fails. "], "molecules": {"ScCl3": {"spin": "singlet", "reacting_bonds": ["Sc–Cl 2.27 Å, order 1.09"], "charges_e": ["Sc +0.70"], "dipole_D": 0.01, "symmetry_number": 6}, "SiCl3": {"spin": "doublet", "dipole_D": 0.59, "symmetry_number": 3}, "ScCl2": {"spin": "doublet", "charges_e": ["Sc +0.66"], "dipole_D": 0.02, "symmetry_number": 2}, "SiCl4": {"spin": "singlet", "reacting_bonds": ["Si–Cl 2.02 Å, order 1.25"], "charges_e": ["Si +0.34"], "dipole_D": 0.01, "symmetry_number": 12}}, "reaction_enthalpy_at_298_K_kJ_mol": {"ωB97M-V": 22.3, "PW6B95-D3(BJ)": 46.2, "PBE0-D3(BJ)": 51.7, "r²SCAN-D4": 66.8, "CCSD(T)": 58.9, "range": "44.5 kJ/mol, 90% of their mean size", "signs": "agree"}, "of_which_zero_point_kJ_mol": 1.7, "reaction_entropy_at_298_K_J_mol_K": -30.5, "ωB97M-V_reaction_free_energy_at_1_bar_kJ_mol": {"100 °C": 33.8, "200 °C": 36.9, "300 °C": 40.0, "400 °C": 43.0}, "paths": [{"whole_spin": "doublet", "tries": 264, "path": "The lowest found, which DFT didn't confirm whole, so it has no rate. A lower one may exist.", "stages": [{"no_saddle_in_DFT": "The potential has one between the reactants' complex and the products' complex. DFT converged one from it, but its descents didn't reach those minima.", "electronic_energy_of_the_potentials_saddle_over_the_free_reactants_kJ_mol": {"ωB97M-V": -34.9, "PW6B95-D3(BJ)": -33.9, "PBE0-D3(BJ)": -34.5, "r²SCAN-D4": -34.4, "range": "1.0 kJ/mol, 3% of their mean size", "signs": "agree"}}], "lowest_complexes_found": [{"what": "the reactants' complex", "enthalpy_over_the_free_reactants_at_298_K_kJ_mol": {"ωB97M-V": -67.4, "PW6B95-D3(BJ)": -67.7, "PBE0-D3(BJ)": -67.8, "r²SCAN-D4": -66.2, "range": "1.6 kJ/mol, 2% of their mean size", "signs": "agree"}, "entropy_at_298_K_J_mol_K": -150.6, "parting": ["Sc–Cl 2.33 Å, order 0.89"], "forming": ["Si–Cl 2.99 Å, order 0.18"], "other_bonds_between_the_two": ["Sc–Cl 2.57 Å, order 0.42"], "charge_on_the_first_reactants_atoms_e": -0.22, "spin_on_them": 0.1}]}], "run_times": ["search over shapes, conformers and spins, with the learned potential OrbMol-v2, 4 runs (3 to 5 atoms): 10 to 13 s each on 4 vCPUs (AMD EPYC, Intel Xeon).", "ωB97X-D3(BJ) relaxations and vibrations, and single points in four functionals, in PySCF, 2 runs (4 to 5 atoms): 77 to 105 s each on 8 vCPUs (AMD EPYC).", "ωB97X-D3(BJ) relaxations and vibrations, and single points in four functionals, in PySCF (4 atoms): 217 s on 4 vCPUs (AMD EPYC).", "ωB97X-D3(BJ) relaxations and vibrations, and single points in four functionals, in PySCF (3 atoms): 161 s on 16 vCPUs (AMD EPYC).", "search for a reaction's path, with the learned potential OrbMol-v2, 2 runs (8 atoms): 135 to 173 s each on 16 vCPUs (AMD EPYC, Intel Xeon).", "ωB97X-D3(BJ) saddle search and vibrations, and single points in four functionals, in PySCF (8 atoms): 11,371 s on 16 vCPUs (AMD EPYC).", "ωB97X-D3(BJ) relaxation of a complex, its vibrations, and single points in four functionals, in PySCF (8 atoms): 1,773 s on 16 vCPUs (AMD EPYC).", "CCSD(T) in a triple-zeta basis, and MP2 in that and a quadruple-zeta one, in PySCF, 3 runs (4 to 5 atoms): 164 to 302 s each on 8 vCPUs (AMD EPYC).", "CCSD(T) in a triple-zeta basis, and MP2 in that and a quadruple-zeta one, in PySCF (3 atoms): 361 s on 4 vCPUs (AMD EPYC)."]}